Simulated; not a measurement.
{"material": "Fm-3m CaS(100) on I-42d AgAlS₂(101)", "family": "junctions of semiconductors and insulators", "design": {"substrate": "AgAlS2", "film": "CaS", "fit": 1}, "method": "One abrupt interface between two stoichiometric slabs in vacuum, at 0 K, with the film strained to the substrate. Indices are on the axes of each space group's standard setting. Each crystal was relaxed beforehand in r²SCAN+rVV10 in VASP. The learned potential PET-MAD ranked its faces and endings, and with D3 chose the arrangement, and but for magnetic metals and some other magnets set the film's thinning and inner displacements and each slab's far face, which DFT holds as they are. r²SCAN+rVV10 in our DFT code (PAW, 480 eV, dipole correction) relaxed up to 6 Å on each side of the interface, and the same atoms of each slab alone, for up to three pairs of endings. The values are those of the pair with the highest work of separation less the cost of its two cuts, which is the potential's less what the bare slabs gain in DFT. Band edges are those of the unstrained bulk crystals in HSE06, plus any spin–orbit shift from r²SCAN in VASP, lined up by the atoms' potentials in each slab's middle, and followed to the interface along any field there.", "check_against_measurements": {"summary": "The valence offsets were compared with published measurements on 103 pairs, whatever face was measured, and the conduction offsets on 40, many of them derived from measured gaps. They were 0.91 and 0.93 eV off (root mean square). Half of the valence offsets were within 0.38 eV, but 19 missed by over 1 eV, and the worst by 3.9 eV. Sorted afterwards, those with a face that is said to be made neutral by a partly filled plane, or with a warning of a field, did no better than predicting no change, and those with a gap of over 6 eV were about 1.2 eV off. The work and the dipole are unchecked. About a fifth of the library was added after this comparison: most of its magnets, ordered alloys and semimetals, every crystal of over 24 atoms, and those with Pr, Nd or a noble gas.", "properties": {"valence offset": {"bar": "missed, with a mean error in a change of 0.92 eV, against a bar of 0.35 and 1.76 for predicting no change", "least_change_taken_as_resolved": "0.95 eV"}, "conduction offset": {"bar": "missed, with a mean error in a change of 0.70 eV, against a bar of 0.35 and 1.42 for predicting no change", "least_change_taken_as_resolved": "0.95 eV"}}}, "known_limit": "Our DFT code often warns that a k-mesh, which is shifted off Γ, lacks the crystal's symmetry. For 107 bulk crystals with that warning, the HSE06 gaps were within 0.1 eV of VASP's. Its effect on the slabs is untested.", "warnings": ["Nothing tests how far the two crystals would react in time, or whether this interface could be grown. Other faces, endings or oxygen contents can give very different values."], "substrate": {"formula": "AgAlS2", "space_group": "I-42d", "lattice_lengths_A": [5.707, 5.707, 10.278], "face": "(101)", "cells_in_the_ending": 1, "outer_planes_before_relaxing": "Ag, S at 0.6 Å, Ag at 1.2 Å, S at 2.1 Å", "on_the_relaxed_bare_face": "each element's outermost atom lies at a depth of 0.0 Å for S, 0.4 Å for Ag and 2.0 Å for Al", "hse06_gap_eV": 3.19, "r2scan_rvv10_gap_without_spin_orbit_coupling_eV": 2.51, "spin_orbit_coupling_included": true, "bare_ionisation_energy_eV": 6.63, "bare_electron_affinity_eV": 3.44}, "film": {"formula": "CaS", "space_group": "Fm-3m", "lattice_lengths_A": [5.684, 5.684, 5.684], "face": "(100)", "cells_in_the_ending": 1, "outer_planes_before_relaxing": "CaS, CaS at 2.8 Å", "on_the_relaxed_bare_face": "each element's outermost atom lies at a depth of 0.0 Å for S and 0.1 Å for Ca", "note": "The lattice lengths are the unstrained crystal's, and the bare levels the strained film's.", "hse06_gap_eV": 3.4, "r2scan_rvv10_gap_without_spin_orbit_coupling_eV": 2.75, "spin_orbit_coupling_included": false, "bare_ionisation_energy_eV": 5.43, "bare_electron_affinity_eV": 2.04}, "fit": "4 cells of CaS(100) on 2 of AgAlS₂(101), with [001] along [010], in 67.1 Å² and 120 atoms; the film is strained by +3.4% and +0.4% in the plane and −0.4% along its normal", "values": {"valence_offset_eV": 0.0, "conduction_offset_eV": 0.21, "work_of_separation_J_per_m2": 0.54, "shortest_distance_across_A": 2.48, "interface_dipole_eV": -1.2, "alignment": "between types I and II, as the two valence edges are nearly level"}, "standard_errors": {"work_of_separation_J_per_m2": 0.02, "valence_offset_eV": 0.19, "conduction_offset_eV": 0.19, "interface_dipole_eV": 0.01, "shortest_distance_across_A": 0.1}, "definitions": {"valence_offset_eV": "The film's valence edge less the substrate's.", "conduction_offset_eV": "The film's conduction edge less the substrate's.", "work_of_separation_J_per_m2": "The energy to part the interface into two relaxed slabs, with the film still strained.", "shortest_distance_across_A": "The shortest distance between an atom of the substrate and one of the film.", "interface_dipole_eV": "How far joining raises the film's levels against the substrate's, from where a common vacuum level puts them.", "standard_errors": "Rough allowances for tied endings, a field in a slab, charge in r²SCAN's bands or a semimetal's gap on the k-mesh. They aren't statistical, and leave out the method's own error."}, "search": ["the learned potential PET-MAD, with D3's dispersion, relaxed 32 placings of 2 pairs of endings, and has a work of separation of 0.54 J/m² for this one", "AgAlS₂ ends, before relaxing and in one cell of its face, in Ag, S at 0.6 Å, Ag at 1.2 Å, S at 2.1 Å", "CaS ends, before relaxing and in one cell of its face, in CaS, CaS at 2.8 Å"], "other_endings": ["in the same DFT with AgAlS₂ ending in S, Al at 0.4 Å, S at 1.0 Å, Al at 1.7 Å, which ranks 0.04 J/m² behind: valence offset +0.37 eV, conduction offset +0.58 eV, dipole −1.17 eV and work of separation 0.50 J/m², with a bare ionisation energy of 6.98 eV for AgAlS₂ and S–Al nearest across (its joined cell's furthest atom, of Al, moved 0.99 Å)", "another pair of endings ties with the first, in this ranking or in the potential's alone, so its values could have come first"], "bonding": "shortest distance across 2.48 Å (S–Ag, the film's atom first); contacts within 1.17 times their covalent radii and 0.7 Å of both atoms' shortest: S–Ag 3.0 per nm² at 2.48–2.52 Å, Ca–S 3.0 per nm² at 2.90–2.96 Å", "structure": {"cell_A": [[5.708, 0.0, 0.0], [0.0, 11.756, 0.0], [0.0, 0.0, 51.2]], "symbols": "S Al S Al S Ag S Ag S Al S Al S Ag S Ag S Al S Al S Ag S Ag S Al S Al S Ag S Ag S Al S Al S Ag S Ag S Al S Al S Ag S Ag S Al S Al S Ag S Ag S Al S Al S Ag S Ag Ca S Ca S Ca S Ca S Ca S Ca S Ca S Ca S Ca S Ca S Ca S Ca S Ca S Ca S Ca S Ca S Ca S Ca S Ca S Ca S Ca S Ca S Ca S Ca S Ca S Ca S Ca S Ca S", "substrate_atoms": 64, "positions_from_the_learned_potential_A": [[4.21, 0.35, 6.54], [3.22, 1.97, 7.56], [4.09, 3.97, 7.34], [2.83, 5.67, 8.09], [1.32, 1.6, 8.62], [5.57, 3.59, 9.35], [1.69, 5.25, 10.02], [2.86, 1.19, 10.6], [4.28, 3.14, 11.49], [2.85, 4.83, 11.9], [1.18, 0.77, 12.52], [0.0, 2.58, 13.14], [1.43, 4.28, 13.55], [2.85, 0.34, 14.39], [4.53, 2.15, 15.01], [2.85, 3.97, 15.64], [1.43, 0.03, 16.48], [0.0, 1.72, 16.89], [1.18, 3.54, 17.51], [0.0, 5.35, 18.13], [4.28, 1.17, 18.54], [2.85, 3.11, 19.38], [4.53, 4.92, 20.0], [0.06, 0.89, 20.58], [1.44, 2.84, 21.48], [5.7, 4.52, 21.89], [4.03, 0.4, 22.38], [2.87, 2.21, 23.1], [4.27, 3.94, 23.57], [0.25, 0.29, 23.87], [2.08, 1.54, 25.03], [5.64, 2.9, 25.29], [1.36, 6.23, 6.54], [0.36, 7.85, 7.56], [1.23, 9.85, 7.34], [5.68, 11.55, 8.09], [4.17, 7.48, 8.62], [2.72, 9.46, 9.35], [4.54, 11.13, 10.02], [0.01, 7.07, 10.6], [1.43, 9.01, 11.49], [0.0, 10.71, 11.9], [4.03, 6.64, 12.52], [2.85, 8.46, 13.14], [4.28, 10.15, 13.55], [0.0, 6.21, 14.39], [1.68, 8.03, 15.01], [5.71, 9.85, 15.64], [4.28, 5.91, 16.48], [2.85, 7.6, 16.89], [4.03, 9.42, 17.51], [2.85, 11.23, 18.13], [1.43, 7.05, 18.54], [0.0, 8.99, 19.38], [1.68, 10.8, 20.0], [2.75, 6.68, 20.71], [4.28, 8.63, 21.41], [2.84, 10.29, 21.85], [1.09, 6.32, 22.65], [5.59, 8.18, 23.2], [1.43, 9.81, 23.54], [3.08, 6.13, 24.14], [4.38, 8.0, 25.02], [3.32, 10.35, 25.3], [3.21, 8.35, 44.57], [0.36, 8.35, 44.66], [0.36, 8.35, 41.84], [3.21, 8.35, 41.8], [3.21, 8.35, 38.99], [0.36, 8.35, 38.99], [0.36, 8.35, 36.16], [3.21, 8.35, 36.16], [3.21, 8.35, 33.34], [0.36, 8.35, 33.34], [0.4, 8.35, 30.54], [3.26, 8.34, 30.54], [3.32, 8.24, 27.7], [0.51, 8.38, 27.83], [3.21, 2.47, 44.57], [0.36, 2.47, 44.66], [0.36, 2.47, 41.84], [3.21, 2.47, 41.8], [3.21, 2.47, 38.99], [0.36, 2.47, 38.99], [0.36, 2.47, 36.16], [3.21, 2.47, 36.16], [3.21, 2.47, 33.34], [0.36, 2.47, 33.34], [0.31, 2.49, 30.52], [3.16, 2.44, 30.49], [3.08, 2.51, 27.65], [0.19, 2.54, 27.76], [0.36, 11.29, 44.57], [3.21, 11.29, 44.66], [3.21, 11.29, 41.84], [0.36, 11.29, 41.8], [0.36, 11.29, 38.99], [3.21, 11.29, 38.99], [3.21, 11.29, 36.16], [0.36, 11.29, 36.16], [0.36, 11.29, 33.34], [3.21, 11.29, 33.34], [3.23, 11.26, 30.5], [0.38, 11.32, 30.5], [0.42, 11.2, 27.72], [3.29, 11.23, 27.65], [0.36, 5.41, 44.57], [3.21, 5.41, 44.66], [3.21, 5.41, 41.84], [0.36, 5.41, 41.8], [0.36, 5.41, 38.99], [3.21, 5.41, 38.99], [3.21, 5.41, 36.16], [0.36, 5.41, 36.16], [0.36, 5.41, 33.34], [3.21, 5.41, 33.34], [3.19, 5.4, 30.48], [0.34, 5.4, 30.52], [0.32, 5.53, 27.73], [3.15, 5.37, 27.64]], "relaxed_positions_A": [[4.21, 0.35, 6.54], [3.22, 1.97, 7.56], [4.09, 3.97, 7.34], [2.83, 5.67, 8.09], [1.32, 1.6, 8.62], [5.57, 3.59, 9.35], [1.69, 5.25, 10.02], [2.86, 1.19, 10.6], [4.28, 3.14, 11.49], [2.85, 4.83, 11.9], [1.18, 0.77, 12.52], [0.0, 2.58, 13.14], [1.43, 4.28, 13.55], [2.85, 0.34, 14.39], [4.53, 2.15, 15.01], [2.85, 3.97, 15.64], [1.43, 0.03, 16.48], [0.0, 1.72, 16.89], [1.18, 3.54, 17.51], [0.0, 5.35, 18.13], [4.28, 1.17, 18.54], [2.85, 3.11, 19.38], [4.53, 4.92, 20.0], [0.05, 0.88, 20.59], [1.44, 2.83, 21.47], [5.7, 4.51, 21.9], [4.03, 0.39, 22.39], [2.86, 2.21, 23.11], [4.27, 3.94, 23.56], [0.19, 0.27, 23.95], [2.05, 1.55, 25.03], [5.6, 2.9, 25.32], [1.36, 6.23, 6.54], [0.36, 7.85, 7.56], [1.23, 9.85, 7.34], [5.68, 11.55, 8.09], [4.17, 7.48, 8.62], [2.72, 9.46, 9.35], [4.54, 11.13, 10.02], [0.01, 7.07, 10.6], [1.43, 9.01, 11.49], [0.0, 10.71, 11.9], [4.03, 6.64, 12.52], [2.85, 8.46, 13.14], [4.28, 10.15, 13.55], [0.0, 6.21, 14.39], [1.68, 8.03, 15.01], [5.71, 9.85, 15.64], [4.28, 5.91, 16.48], [2.85, 7.6, 16.89], [4.03, 9.42, 17.51], [2.85, 11.23, 18.13], [1.43, 7.05, 18.54], [0.0, 8.99, 19.38], [1.68, 10.8, 20.0], [2.74, 6.68, 20.73], [4.28, 8.62, 21.4], [2.84, 10.28, 21.86], [1.1, 6.31, 22.66], [5.59, 8.18, 23.2], [1.43, 9.82, 23.53], [3.04, 6.1, 24.25], [4.35, 8.02, 25.0], [3.4, 10.41, 25.27], [3.21, 8.34, 44.57], [0.36, 8.34, 44.65], [0.36, 8.34, 41.83], [3.21, 8.34, 41.79], [3.21, 8.34, 38.99], [0.35, 8.34, 38.99], [0.35, 8.34, 36.16], [3.21, 8.34, 36.16], [3.21, 8.34, 33.33], [0.35, 8.34, 33.33], [0.4, 8.34, 30.54], [3.26, 8.33, 30.53], [3.32, 8.25, 27.7], [0.5, 8.38, 27.83], [3.21, 2.46, 44.57], [0.36, 2.46, 44.65], [0.36, 2.46, 41.83], [3.21, 2.46, 41.79], [3.21, 2.46, 38.99], [0.35, 2.46, 38.99], [0.35, 2.46, 36.16], [3.21, 2.46, 36.16], [3.21, 2.46, 33.33], [0.35, 2.46, 33.33], [0.31, 2.48, 30.53], [3.15, 2.44, 30.48], [3.08, 2.5, 27.64], [0.19, 2.52, 27.76], [0.36, 11.28, 44.57], [3.21, 11.28, 44.65], [3.21, 11.28, 41.83], [0.35, 11.28, 41.79], [0.35, 11.28, 38.99], [3.21, 11.28, 38.99], [3.21, 11.28, 36.16], [0.35, 11.28, 36.16], [0.35, 11.28, 33.33], [3.21, 11.28, 33.33], [3.23, 11.26, 30.51], [0.38, 11.31, 30.5], [0.41, 11.2, 27.73], [3.28, 11.23, 27.65], [0.36, 5.4, 44.57], [3.21, 5.4, 44.65], [3.21, 5.4, 41.83], [0.35, 5.4, 41.79], [0.35, 5.4, 38.99], [3.21, 5.4, 38.99], [3.21, 5.4, 36.16], [0.35, 5.4, 36.16], [0.35, 5.4, 33.33], [3.21, 5.4, 33.33], [3.19, 5.39, 30.48], [0.34, 5.4, 30.51], [0.32, 5.53, 27.72], [3.15, 5.37, 27.6]], "largest_force_eV_per_A": 0.049}, "run_times": ["structure search with the learned potential PET-MAD and D3 (120 atoms): 233 s on 16 vCPUs (AMD EPYC).", "r²SCAN+rVV10 potentials and edges of a bulk crystal in our DFT code, 2 runs (2 to 8 atoms): 4 to 5 s each on 16 vCPUs (AMD EPYC).", "HSE06 band edges of a bulk crystal in our DFT code, 2 runs (2 to 8 atoms): 9 to 10 s each on 16 vCPUs (AMD EPYC, Intel Xeon).", "r²SCAN+rVV10 relaxation of a slab in our DFT code, 5 runs (56 to 120 atoms): 42 to 171 s each on 16 vCPUs (AMD EPYC, Intel Xeon).", "r²SCAN+rVV10 single point of a slab in our DFT code, 5 runs (56 to 120 atoms): 23 to 110 s each on 16 vCPUs (AMD EPYC)."]}